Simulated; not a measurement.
{"formula": "Y5As4Te", "space_group": "C2/m", "property": "plasma frequency and Fermi velocity", "method": {"name": "r²SCAN+rVV10", "program": "Our DFT code and BoltzTraP2 26.3.1", "known_error": "In our tests on 28 metals, its plasma frequencies missed the measured ones by 13% in the median and were mostly too high, most of all in the magnets Fe and FeSn, at 1.7 and 2.6 times the measured."}, "notes": ["BoltzTraP2 interpolated the bands from 1667 irreducible k-points. The sums over the Fermi surface are at 300 K, without spin–orbit coupling. The plasma frequency is Drude's, unscreened. All electrons are taken to have one mean free path λ, which isn't calculated. Correlations that make electrons heavier are left out."], "values": {"plasma_frequency_eV": 3.3, "rms_fermi_velocity_1e5_m_per_s": 7.39, "resistivity_times_mean_free_path_1e-16_ohm_m2": 34.1, "lowest_plasma_frequency_eV": 3.03, "highest_plasma_frequency_eV": 3.56, "resistivity_times_mean_free_path_along_best_axis_1e-16_ohm_m2": 29.9, "resistivity_times_mean_free_path_along_worst_axis_1e-16_ohm_m2": 40.1}, "structure": {"cell": {"a": 13.782, "b": 4.142, "c": 10.188, "beta": 119.62}, "sites": [["Y", "2a", 0, 0, 0], ["Y", "4i", 0.2064, 0, 0.8146], ["Y", "4i", 0.3908, 0, 0.6106], ["As", "4i", 0.2038, 0, 0.2976], ["As", "4i", 0.4032, 0, 0.1037], ["Te", "2c", 0, 0, 0.5]], "relaxed_in": "r²SCAN+rVV10", "starting_structure": "a guess, made by putting other elements into another crystal's structure, and relaxing or resizing it with learned potentials"}, "ground_state": {"method": "r²SCAN+rVV10", "program": "our DFT code", "energy_above_hull_meV_per_atom": 3, "magnetic_order": "none"}, "notes_on_the_results": {"notes": ["The plasma frequency is 3.56 eV along b, 3.29 at 3° from a and 3.03 at 3° from the normal to the ab plane, with a root mean square of 3.30. On their own k-mesh, these sums have 0.19 states per eV and atom at the Fermi level.", "The resistivity times λ is 29.9 × 10⁻¹⁶ Ω m² along b, 33.8 at 5° from a and 40.1 at 5° from the normal to the ab plane, with a harmonic mean of 34.1.", "The remaining notes are on the crystal's structure and ground state.", "An estimate puts this formula's other structure higher. It rests on a stored DFT result in VASP's r²SCAN, shifted by a fit to the scale of our DFT code's r²SCAN+rVV10. Only the shift depends on a structure that a learned potential relaxed."]}, "run_times": {"this_property": ["Our DFT code, r²SCAN+rVV10 single point with band energies, 7 runs (10 atoms, 200 k-points): from 10 s (bands at 88 k-points) to 46 s (bands at 1,667 k-points) on 16 vCPUs (AMD EPYC), summing to 2.6 min.", "BoltzTraP2, band interpolation and Boltzmann transport, 4 runs (10 atoms, 3 bands): from 4 s (88 irreducible k-points) to 14 s (1,667 irreducible k-points) on 4 vCPUs (AMD EPYC), summing to 28 s.", "Together these used 43 vCPU-minutes."]}}